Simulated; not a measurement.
{"series": "Pairs of O on a site of N with a defect on a site of Al in wurtzite AlN, at the charge -2", "what_changes": "the partner", "about": "These values are gathered from the members' own records, and the series may have further members that aren't given here. A pair of members is compared in the methods that have both. The methods disagree on it if two put it in opposite orders, each by more than any stated margin, and it's otherwise too close to tell if one is within that margin. Signs are counted likewise. A percentage is null where the mean size is within the margin. Agreement between methods doesn't show that they're right.", "quantities": [{"quantity": "the relaxation volume with the Fermi level tied to the valence band's edge, in Å³", "methods_and_checks": ["Plane-wave PAW DFT, from supercells' stresses, with each method on its own lattice. Against measurements, and as a share of their mean size, HSE06 missed the volumes of 12 dopants in Si, Ge, GaAs and diamond by 20% on average, the pressure shifts of 16 levels in Si, Ge, GaAs and InP by 19%, and the traceless dipoles of 6 defects in Si and diamond by 26%, with every clear sign right. Most of those levels' shifts are largely the band's own. No other host was checked, and so no oxide or nitride."], "members": [{"member": "Ge on a site of Al", "HSE06": 13.3, "DD-r²SCAN": 13.2, "r²SCAN": 13.3}, {"member": "a vacancy of Al", "HSE06": 3.7, "DD-r²SCAN": 3.5, "r²SCAN": 3.2}], "agreement": {"margin": 0.7, "all methods": {"on_each_member's_sign": {"agree": 2, "disagree": 0}, "on_each_pair's_order": {"agree": 1, "disagree": 0}}, "DD-r²SCAN against HSE06": {"on_each_member's_sign": {"agree": 2, "disagree": 0}, "on_each_pair's_order": {"agree": 1, "disagree": 0}, "mean_difference": -0.15, "mean_absolute_difference_as_percent_of_the_mean_size": 1.8, "mean_absolute_difference_in_changes_between_members_as_percent_of_their_mean_size": 1.0}, "r²SCAN against HSE06": {"on_each_member's_sign": {"agree": 2, "disagree": 0}, "on_each_pair's_order": {"agree": 1, "disagree": 0}, "mean_difference": -0.25, "mean_absolute_difference_as_percent_of_the_mean_size": 2.9, "mean_absolute_difference_in_changes_between_members_as_percent_of_their_mean_size": 5.2}}}]}